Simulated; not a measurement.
{"material": "P6₃mc InN(0001)A on P-3m1 GeSb₄Te₇(0001)", "family": "junctions of semiconductors and insulators", "design": {"substrate": "GeSb4Te7", "film": "InN", "fit": 1}, "method": "Our DFT code. r²SCAN+rVV10 with PAW at 480 eV and a dipole correction, on two stoichiometric slabs that meet at one interface, in vacuum. A metal's slab is about 12 Å thick, and another's about 18 to 22 Å, or less in the densest crystals. The learned potential PET-MAD, with D3, thins the strained film, relaxes each slab's far face, and searches the placings of a few stored endings. It moves a magnetic metal, and some other magnets, only as a whole, and those thin as a usual metal does. For up to three pairs of endings, DFT then relaxes up to 6 Å on each side of the interface, with the rest of the film rigid, and the same atoms of each slab alone. The values are those of the pair with the highest work of separation less the cost of its two cuts, which is the potential's less what the bare slabs gain in DFT. Band edges are the unstrained bulk crystals' in HSE06, plus spin–orbit shifts from r²SCAN in VASP where an element is as heavy as Cu (in a magnet, only with Se, Br, Te or I). They are lined up by the atoms' potentials in each slab's middle, and followed to the interface along any field there. Where a metal's carriers enter r²SCAN's own bands, they are read just behind the relaxed atoms. The crystals were relaxed once beforehand in VASP's r²SCAN+rVV10, and PET-MAD ranked their faces.", "check_against_measurements": {"summary": "The valence offsets were compared with published measurements on 103 pairs, whatever face was measured, and the conduction offsets on 40, many of them derived from measured gaps. They were 0.91 and 0.93 eV off (root mean square). Half of the valence offsets were within 0.38 eV, but 19 missed by over 1 eV, and the worst by 3.9 eV. Sorted afterwards, those with a face that is said to be made neutral by a partly filled plane, or with a warning of a field, did no better than predicting no change, and those with a gap of over 6 eV were about 1.2 eV off. The work and the dipole are unchecked. About a fifth of the library was added after this comparison: most of its magnets, ordered alloys and semimetals, every crystal of over 24 atoms, and those with Pr, Nd or a noble gas.", "properties": {"valence offset": {"bar": "missed, with a mean error in a change of 0.92 eV, against a bar of 0.35 and 1.76 for predicting no change", "least_change_taken_as_resolved": "0.95 eV"}, "conduction offset": {"bar": "missed, with a mean error in a change of 0.70 eV, against a bar of 0.35 and 1.42 for predicting no change", "least_change_taken_as_resolved": "0.95 eV"}}}, "no_result": "The band edges of bulk GeSb₄Te₇ couldn't be calculated, so no DFT was run on the interface. The electrons did not reach self-consistency.", "run_times": ["structure search with the learned potential PET-MAD and D3 (100 atoms): 277 s on 16 vCPUs (AMD EPYC).", "r²SCAN+rVV10 potentials and edges of a bulk crystal in our DFT code, 2 runs (4 to 12 atoms): 4 to 17 s each on 16 vCPUs (AMD EPYC).", "HSE06 band edges of a bulk crystal in our DFT code, 2 runs (4 to 12 atoms): 6 to 36 s each on 16 vCPUs (AMD EPYC)."]}